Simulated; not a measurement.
{"material": "R-3m Ba₃Nb₂O₈(0001) on Pmc2₁ AlInN₂(100) [wurtzite (11-20)]", "family": "junctions of semiconductors and insulators", "design": {"substrate": "AlInN2", "film": "Ba3Nb2O8", "fit": 1}, "method": "One abrupt interface between two stoichiometric slabs in vacuum, at 0 K, with the film strained to the substrate. Indices are on the axes of each space group's standard setting. Each crystal was relaxed beforehand in r²SCAN+rVV10 in VASP. The learned potential PET-MAD ranked its faces and endings, and with D3 chose the arrangement, and but for magnetic metals and some other magnets set the film's thinning and inner displacements and each slab's far face, which DFT holds as they are. r²SCAN+rVV10 in our DFT code (PAW, 480 eV, dipole correction) relaxed up to 6 Å on each side of the interface, and the same atoms of each slab alone, for up to three pairs of endings. The values are those of the pair with the highest work of separation less the cost of its two cuts, which is the potential's less what the bare slabs gain in DFT. Band edges are those of the unstrained bulk crystals in HSE06, plus any spin–orbit shift from r²SCAN in VASP, lined up by the atoms' potentials in each slab's middle, and followed to the interface along any field there.", "check_against_measurements": {"summary": "The valence offsets were compared with published measurements on 103 pairs, whatever face was measured, and the conduction offsets on 40, many of them derived from measured gaps. They were 0.91 and 0.93 eV off (root mean square). Half of the valence offsets were within 0.38 eV, but 19 missed by over 1 eV, and the worst by 3.9 eV. Sorted afterwards, those with a face that is said to be made neutral by a partly filled plane, or with a warning of a field, did no better than predicting no change, and those with a gap of over 6 eV were about 1.2 eV off. The work and the dipole are unchecked. About a fifth of the library was added after this comparison: most of its magnets, ordered alloys and semimetals, every crystal of over 24 atoms, and those with Pr, Nd or a noble gas.", "properties": {"valence offset": {"bar": "missed, with a mean error in a change of 0.92 eV, against a bar of 0.35 and 1.76 for predicting no change", "least_change_taken_as_resolved": "0.95 eV"}, "conduction offset": {"bar": "missed, with a mean error in a change of 0.70 eV, against a bar of 0.35 and 1.42 for predicting no change", "least_change_taken_as_resolved": "0.95 eV"}}}, "known_limit": "Our DFT code often warns that a k-mesh, which is shifted off Γ, lacks the crystal's symmetry. For 107 bulk crystals with that warning, the HSE06 gaps were within 0.1 eV of VASP's. Its effect on the slabs is untested.", "warnings": ["Under this face, AlInN₂'s ordered cell has planes with unlike shares of In and Al, where a random alloy's are alike. So its bare levels and the values belong to this ordering and ending, and needn't be the alloy's.", "AlInN₂ is a small ordered cell, which stands for a crystal whose mixed atoms are usually disordered. Its gap and band edges may differ from a random one's by a few tenths of an eV.", "Nothing tests how far the two crystals would react in time, or whether this interface could be grown. Other faces, endings or oxygen contents can give very different values."], "substrate": {"formula": "AlInN2", "space_group": "Pmc2_1", "lattice_lengths_A": [3.288, 5.762, 5.368], "face": "(100)", "cells_in_the_ending": 1, "outer_planes_before_relaxing": "Al₂N₂, In₂N₂ at 1.6 Å", "on_the_relaxed_bare_face": "each element's outermost atom lies at a depth of 0.0 Å for N, 0.3 Å for Al and 1.6 Å for In", "hse06_gap_eV": 2.51, "r2scan_rvv10_gap_without_spin_orbit_coupling_eV": 1.75, "spin_orbit_coupling_included": true, "bare_ionisation_energy_eV": 6.79, "bare_electron_affinity_eV": 4.28}, "film": {"formula": "Ba3Nb2O8", "space_group": "R-3m", "lattice_lengths_A": [6.006, 6.006, 21.349], "face": "(0001)", "cells_in_the_ending": 1, "outer_planes_before_relaxing": "Ba, O₃ at 0.7 Å, Nb at 1.3 Å, O at 2.6 Å", "on_the_relaxed_bare_face": "each element's outermost atom lies at a depth of 0.0 Å for Ba, 0.4 Å for O and 1.2 Å for Nb", "note": "The lattice lengths are the unstrained crystal's, and the bare levels the strained film's.", "hse06_gap_eV": 6.19, "r2scan_rvv10_gap_without_spin_orbit_coupling_eV": 5.24, "spin_orbit_coupling_included": true, "bare_ionisation_energy_eV": 5.47, "bare_electron_affinity_eV": -0.72}, "fit": "2 cells of Ba₃Nb₂O₈(0001) on 2 of AlInN₂(100), with [1-210] along [010], in 61.9 Å² and 174 atoms; the film is strained by +3.2% and −4.1% in the plane and +0.5% along its normal", "values": {"valence_offset_eV": -2.19, "conduction_offset_eV": 1.48, "work_of_separation_J_per_m2": 0.92, "shortest_distance_across_A": 1.85, "interface_dipole_eV": -3.51, "alignment": "straddling (type I), with the lower conduction edge in AlInN₂ and the higher valence edge in AlInN₂"}, "standard_errors": {}, "definitions": {"valence_offset_eV": "The film's valence edge less the substrate's.", "conduction_offset_eV": "The film's conduction edge less the substrate's.", "work_of_separation_J_per_m2": "The energy to part the interface into two relaxed slabs, with the film still strained.", "shortest_distance_across_A": "The shortest distance between an atom of the substrate and one of the film.", "interface_dipole_eV": "How far joining raises the film's levels against the substrate's, from where a common vacuum level puts them."}, "search": ["the learned potential PET-MAD, with D3's dispersion, relaxed 32 placings of 2 pairs of endings, and has a work of separation of 0.92 J/m² for this one", "AlInN₂ ends, before relaxing and in one cell of its face, in Al₂N₂, In₂N₂ at 1.6 Å", "Ba₃Nb₂O₈ ends, before relaxing and in one cell of its face, in Ba, O₃ at 0.7 Å, Nb at 1.3 Å, O at 2.6 Å", "AlInN₂'s indices are on its ordered cell's axes, and its (100) is the (11-20) face of its parent wurtzite"], "other_endings": ["in the same DFT with AlInN₂ ending in In₂N₂, Al₂N₂ at 1.6 Å, which ranks 0.16 J/m² behind: valence offset −2.18 eV, conduction offset +1.50 eV, dipole −2.42 eV and work of separation 0.76 J/m², with a bare ionisation energy of 5.72 eV for AlInN₂ and O–In nearest across (its joined cell's furthest atom, of O, moved 0.82 Å)"], "bonding": "shortest distance across 1.85 Å (O–Al, the film's atom first); contacts within 1.17 times their covalent radii and 0.7 Å of both atoms' shortest: O–Al 3.2 per nm² at 1.85–1.86 Å, Ba–N 6.5 per nm² at 2.65–3.25 Å, Ba–Al 3.2 per nm² at 3.02–3.40 Å", "structure": {"cell_A": [[0.0, 5.762, 0.0], [-10.736, 0.0, 0.0], [0.0, 0.0, 53.76]], "symbols": "In In N N Al Al N N In In N N Al Al N N In In N N Al Al N N In In N N Al Al N N In In N N Al Al N N In In N N Al Al N N In In N N Al Al N N In In N N Al Al N N In In N N Al Al N N In In N N Al Al N N In In N N Al Al N N In In N N Al Al N N Ba O O O Nb O Ba O Nb O O O Ba Ba O O O Nb O Ba O Nb O O O Ba Ba O O O Nb O Ba O Nb O O O Ba Ba O O O Nb O Ba O Nb O O O Ba Ba O O O Nb O Ba O Nb O O O Ba Ba O O O Nb O Ba O Nb O O O Ba", "substrate_atoms": 96, "positions_from_the_learned_potential_A": [[-5.3, 4.85, 6.99], [-2.61, 0.91, 6.99], [-3.24, 4.69, 6.95], [-0.56, 1.07, 6.95], [-2.69, 3.81, 8.51], [-5.38, 1.95, 8.51], [-0.81, 3.65, 8.49], [-3.5, 2.11, 8.49], [-5.38, 4.75, 10.17], [-2.69, 1.01, 10.17], [-3.19, 4.67, 10.18], [-0.51, 1.1, 10.18], [-2.67, 3.81, 11.81], [-5.36, 1.96, 11.81], [-0.8, 3.65, 11.81], [-3.48, 2.11, 11.81], [-5.36, 4.75, 13.45], [-2.68, 1.01, 13.45], [-3.18, 4.67, 13.45], [-0.5, 1.09, 13.45], [-2.67, 3.81, 15.1], [-5.36, 1.96, 15.1], [-0.8, 3.65, 15.1], [-3.48, 2.11, 15.1], [-5.36, 4.75, 16.74], [-2.68, 1.01, 16.74], [-3.18, 4.67, 16.74], [-0.5, 1.09, 16.74], [-2.67, 3.81, 18.39], [-5.36, 1.96, 18.39], [-0.8, 3.65, 18.39], [-3.48, 2.11, 18.39], [-5.36, 4.75, 20.03], [-2.68, 1.01, 20.03], [-3.18, 4.67, 20.03], [-0.5, 1.09, 20.03], [-2.67, 3.82, 21.7], [-5.34, 1.96, 21.58], [-0.78, 3.69, 21.68], [-3.46, 2.11, 21.7], [-5.36, 4.76, 23.38], [-2.69, 1.03, 23.42], [-3.18, 4.7, 23.35], [-0.54, 1.15, 23.25], [-2.6, 3.81, 24.99], [-5.23, 2.13, 24.37], [-0.76, 3.8, 24.96], [-3.54, 2.19, 24.97], [-10.67, 4.85, 6.99], [-7.98, 0.91, 6.99], [-8.61, 4.69, 6.95], [-5.93, 1.07, 6.95], [-8.06, 3.81, 8.51], [-0.01, 1.95, 8.51], [-6.18, 3.65, 8.49], [-8.87, 2.11, 8.49], [-0.01, 4.75, 10.17], [-8.06, 1.01, 10.17], [-8.56, 4.67, 10.18], [-5.88, 1.1, 10.18], [-8.04, 3.81, 11.81], [-10.73, 1.96, 11.81], [-6.16, 3.65, 11.81], [-8.85, 2.11, 11.81], [-10.73, 4.75, 13.45], [-8.05, 1.01, 13.45], [-8.55, 4.67, 13.45], [-5.87, 1.09, 13.45], [-8.04, 3.81, 15.1], [-10.73, 1.96, 15.1], [-6.16, 3.65, 15.1], [-8.85, 2.11, 15.1], [-10.73, 4.75, 16.74], [-8.05, 1.01, 16.74], [-8.55, 4.67, 16.74], [-5.87, 1.09, 16.74], [-8.04, 3.81, 18.39], [-10.73, 1.96, 18.39], [-6.16, 3.65, 18.39], [-8.85, 2.11, 18.39], [-10.73, 4.75, 20.03], [-8.05, 1.01, 20.03], [-8.55, 4.67, 20.03], [-5.87, 1.09, 20.03], [-8.03, 3.79, 21.71], [-10.72, 1.99, 21.62], [-6.14, 3.66, 21.68], [-8.83, 2.08, 21.71], [-10.73, 4.85, 23.3], [-8.08, 0.96, 23.43], [-8.56, 4.62, 23.4], [-5.92, 1.01, 23.14], [-8.02, 3.6, 25.03], [-10.63, 2.3, 24.55], [-6.2, 3.52, 24.89], [-8.95, 1.98, 25.05], [-1.61, 2.79, 46.81], [-9.24, 4.55, 46.01], [-10.01, 1.69, 46.38], [-1.73, 5.39, 46.24], [-8.8, 2.82, 45.58], [-1.46, 2.66, 44.37], [-10.65, 0.1, 44.14], [-8.84, 2.47, 43.76], [-1.69, 2.83, 42.54], [-0.81, 1.35, 41.9], [-0.8, 4.3, 41.9], [-8.83, 5.7, 41.93], [-8.85, 2.82, 41.22], [-10.61, 5.7, 39.8], [-7.91, 1.42, 39.12], [-7.92, 4.23, 39.11], [-10.63, 2.82, 39.09], [-1.66, 2.82, 38.48], [-10.57, 5.7, 37.23], [-8.84, 2.82, 36.93], [-7.1, 5.7, 36.63], [-10.65, 5.7, 35.39], [-9.76, 4.23, 34.75], [-9.75, 1.42, 34.75], [-7.04, 2.82, 34.78], [-7.06, 5.7, 34.06], [-8.82, 2.82, 32.65], [-0.75, 1.42, 31.97], [-0.77, 4.23, 31.96], [-8.84, 5.7, 31.94], [-10.62, 5.69, 31.3], [-8.93, 3.42, 29.86], [-7.02, 5.58, 29.79], [-0.25, 5.69, 29.49], [-8.97, 2.8, 28.11], [-8.33, 1.1, 28.05], [-8.29, 4.08, 26.8], [-10.73, 2.63, 27.71], [-10.55, 5.65, 26.94], [-6.97, 5.67, 46.81], [-3.87, 1.67, 46.01], [-4.64, 4.57, 46.38], [-7.09, 2.51, 46.24], [-3.43, 5.7, 45.58], [-6.83, 5.55, 44.37], [-5.28, 2.98, 44.14], [-3.47, 5.35, 43.76], [-7.06, 5.71, 42.54], [-6.18, 4.23, 41.9], [-6.17, 1.42, 41.9], [-3.46, 2.82, 41.93], [-3.48, 5.7, 41.22], [-5.24, 2.82, 39.8], [-2.54, 4.3, 39.12], [-2.56, 1.35, 39.11], [-5.26, 5.7, 39.09], [-7.02, 5.7, 38.48], [-5.2, 2.82, 37.23], [-3.47, 5.7, 36.93], [-1.73, 2.82, 36.63], [-5.28, 2.82, 35.39], [-4.39, 1.35, 34.75], [-4.38, 4.3, 34.75], [-1.67, 5.7, 34.78], [-1.69, 2.82, 34.06], [-3.45, 5.7, 32.65], [-6.12, 4.3, 31.97], [-6.14, 1.35, 31.96], [-3.47, 2.82, 31.94], [-5.26, 2.83, 31.33], [-3.43, 4.96, 29.74], [-1.53, 2.94, 29.82], [-5.84, 2.83, 29.59], [-3.54, 5.76, 28.06], [-2.9, 4.67, 26.6], [-2.94, 1.7, 28.12], [-5.32, 0.16, 27.74], [-5.13, 2.99, 27.26]], "relaxed_positions_A": [[-5.3, 4.85, 6.99], [-2.61, 0.91, 6.99], [-3.24, 4.69, 6.95], [-0.56, 1.07, 6.95], [-2.69, 3.81, 8.51], [-5.38, 1.95, 8.51], [-0.81, 3.65, 8.49], [-3.5, 2.11, 8.49], [-5.38, 4.75, 10.17], [-2.69, 1.01, 10.17], [-3.19, 4.67, 10.18], [-0.51, 1.1, 10.18], [-2.67, 3.81, 11.81], [-5.36, 1.96, 11.81], [-0.8, 3.65, 11.81], [-3.48, 2.11, 11.81], [-5.36, 4.75, 13.45], [-2.68, 1.01, 13.45], [-3.18, 4.67, 13.45], [-0.5, 1.09, 13.45], [-2.67, 3.81, 15.1], [-5.36, 1.96, 15.1], [-0.8, 3.65, 15.1], [-3.48, 2.11, 15.1], [-5.36, 4.75, 16.74], [-2.68, 1.01, 16.74], [-3.18, 4.67, 16.74], [-0.5, 1.09, 16.74], [-2.67, 3.81, 18.39], [-5.36, 1.96, 18.39], [-0.8, 3.65, 18.39], [-3.48, 2.11, 18.39], [-5.36, 4.75, 20.03], [-2.68, 1.01, 20.03], [-3.18, 4.67, 20.03], [-0.5, 1.09, 20.03], [-2.68, 3.82, 21.7], [-5.34, 1.96, 21.58], [-0.79, 3.69, 21.68], [-3.47, 2.11, 21.7], [-5.36, 4.75, 23.39], [-2.68, 1.03, 23.43], [-3.17, 4.7, 23.35], [-0.53, 1.16, 23.26], [-2.59, 3.81, 25.0], [-5.21, 2.12, 24.39], [-0.75, 3.81, 24.97], [-3.53, 2.18, 24.99], [-10.67, 4.85, 6.99], [-7.98, 0.91, 6.99], [-8.61, 4.69, 6.95], [-5.93, 1.07, 6.95], [-8.06, 3.81, 8.51], [-0.01, 1.95, 8.51], [-6.18, 3.65, 8.49], [-8.87, 2.11, 8.49], [-0.01, 4.75, 10.17], [-8.06, 1.01, 10.17], [-8.56, 4.67, 10.18], [-5.88, 1.1, 10.18], [-8.04, 3.81, 11.81], [-10.73, 1.96, 11.81], [-6.16, 3.65, 11.81], [-8.85, 2.11, 11.81], [-10.73, 4.75, 13.45], [-8.05, 1.01, 13.45], [-8.55, 4.67, 13.45], [-5.87, 1.09, 13.45], [-8.04, 3.81, 15.1], [-10.73, 1.96, 15.1], [-6.16, 3.65, 15.1], [-8.85, 2.11, 15.1], [-10.73, 4.75, 16.74], [-8.05, 1.01, 16.74], [-8.55, 4.67, 16.74], [-5.87, 1.09, 16.74], [-8.04, 3.81, 18.39], [-10.73, 1.96, 18.39], [-6.16, 3.65, 18.39], [-8.85, 2.11, 18.39], [-10.73, 4.75, 20.03], [-8.05, 1.01, 20.03], [-8.55, 4.67, 20.03], [-5.87, 1.09, 20.03], [-8.03, 3.79, 21.71], [-10.72, 1.99, 21.62], [-6.14, 3.66, 21.69], [-8.83, 2.08, 21.71], [-10.72, 4.86, 23.3], [-8.07, 0.97, 23.44], [-8.55, 4.62, 23.4], [-5.91, 1.01, 23.15], [-8.02, 3.61, 25.04], [-10.62, 2.31, 24.56], [-6.2, 3.51, 24.91], [-8.94, 1.99, 25.07], [-1.61, 2.8, 46.82], [-9.24, 4.56, 46.02], [-10.01, 1.69, 46.39], [-1.73, 5.39, 46.25], [-8.8, 2.82, 45.59], [-1.46, 2.67, 44.38], [-10.65, 0.1, 44.15], [-8.84, 2.47, 43.77], [-1.69, 2.83, 42.54], [-0.81, 1.35, 41.91], [-0.8, 4.3, 41.91], [-8.83, 5.7, 41.93], [-8.85, 2.83, 41.22], [-10.61, 5.7, 39.81], [-7.91, 1.42, 39.13], [-7.92, 4.23, 39.12], [-10.63, 2.82, 39.1], [-1.66, 2.82, 38.48], [-10.57, 5.71, 37.24], [-8.84, 2.83, 36.94], [-7.1, 5.71, 36.64], [-10.65, 5.71, 35.4], [-9.76, 4.23, 34.76], [-9.75, 1.42, 34.76], [-7.04, 2.82, 34.78], [-7.06, 5.71, 34.07], [-8.82, 2.82, 32.66], [-0.75, 1.42, 31.97], [-0.77, 4.23, 31.97], [-8.84, 5.7, 31.95], [-10.62, 5.69, 31.3], [-8.94, 3.44, 29.87], [-7.01, 5.6, 29.8], [-0.28, 5.69, 29.5], [-8.97, 2.81, 28.11], [-8.36, 1.11, 28.07], [-8.3, 4.1, 26.81], [-10.74, 2.65, 27.72], [-10.56, 5.66, 26.95], [-6.97, 5.68, 46.82], [-3.87, 1.68, 46.02], [-4.64, 4.58, 46.39], [-7.09, 2.51, 46.25], [-3.43, 5.7, 45.59], [-6.83, 5.55, 44.38], [-5.28, 2.98, 44.15], [-3.47, 5.35, 43.77], [-7.06, 5.71, 42.54], [-6.18, 4.23, 41.91], [-6.17, 1.42, 41.91], [-3.46, 2.82, 41.93], [-3.48, 5.71, 41.22], [-5.24, 2.82, 39.81], [-2.54, 4.3, 39.13], [-2.56, 1.35, 39.12], [-5.26, 5.7, 39.1], [-7.02, 5.7, 38.48], [-5.2, 2.83, 37.24], [-3.47, 5.71, 36.94], [-1.73, 2.82, 36.64], [-5.28, 2.83, 35.4], [-4.39, 1.35, 34.76], [-4.38, 4.3, 34.76], [-1.67, 5.7, 34.78], [-1.69, 2.83, 34.07], [-3.45, 5.7, 32.66], [-6.12, 4.3, 31.97], [-6.14, 1.35, 31.97], [-3.47, 2.82, 31.95], [-5.27, 2.83, 31.33], [-3.48, 4.95, 29.74], [-1.53, 2.94, 29.83], [-5.85, 2.82, 29.6], [-3.55, 5.76, 28.06], [-2.9, 4.67, 26.61], [-2.94, 1.7, 28.14], [-5.32, 0.17, 27.72], [-5.12, 3.0, 27.28]], "largest_force_eV_per_A": 0.021}, "run_times": ["structure search with the learned potential PET-MAD and D3 (174 atoms): 579 s on 16 vCPUs (AMD EPYC).", "r²SCAN+rVV10 potentials and edges of a bulk crystal in our DFT code, 2 runs (8 to 13 atoms): 5 to 6 s each on 16 vCPUs (AMD EPYC).", "HSE06 band edges of a bulk crystal in our DFT code, 2 runs (8 to 13 atoms): 9 to 11 s each on 16 vCPUs (AMD EPYC).", "r²SCAN+rVV10 relaxation of a slab in our DFT code, 5 runs (78 to 174 atoms): 58 to 672 s each on 16 vCPUs (AMD EPYC, Intel Xeon).", "r²SCAN+rVV10 single point of a slab in our DFT code, 5 runs (78 to 174 atoms): 54 to 133 s each on 16 vCPUs (AMD EPYC, Intel Xeon)."]}